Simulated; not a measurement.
{"formula": "LiPbAs", "space_group": "R-3m", "property": "band gap", "method": {"name": "HSE06, without phonons or spin–orbit coupling, but for the values that name the coupling", "program": "dft", "known_error": "In our tests on 27 semiconductors to which it gave under 1 eV, HSE06 missed the measured gap by 0.2 eV on average."}, "notes": ["The change that spin–orbit coupling makes to the gap is from HSE06 made self-consistent with it.", "The remaining notes are on the crystal's structure and ground state.", "The ground state's two gaps alone don't show whether spin–orbit coupling has inverted the bands."], "caution": "Some of these results are doubtful; see the notes after them.", "values": {"band_gap_eV": 0.12, "gap_type": "direct", "valence_top_at": "Γ", "conduction_bottom_at": "Γ", "least_direct_gap_eV": 0.12, "band_gap_with_spin_orbit_eV": 0.1, "gap_type_with_spin_orbit": "indirect", "least_direct_gap_with_spin_orbit_eV": 0.13}, "structure": {"cell": {"a": 4.264, "c": 27.582}, "sites": [["Li", "6c", 0, 0, 0.1977], ["Pb", "6c", 0, 0, 0.3818], ["As", "6c", 0, 0, 0.1019]], "relaxed_in": "r²SCAN+rVV10", "starting_structure": "a guess, made by putting other elements into another crystal's structure, and relaxing or resizing it with learned potentials"}, "ground_state": {"method": "r²SCAN+rVV10", "program": "dft", "energy_above_hull_meV_per_atom": 0, "band_gap_eV": 0.0, "band_gap_with_spin_orbit_eV": 0.1, "magnetic_order": "none"}, "notes_on_the_results": {"notes": ["In so narrow a gap the coupling may have inverted the bands, which this calculation doesn't check.", "The remaining notes are on the crystal's structure and ground state.", "The ground state's bands, in r²SCAN+rVV10, touch or overlap only slightly, and that functional can close a real gap."]}, "run_times": {"this_property": ["HSE06 single point with band energies, 4 runs (6 atoms, 100 k-points): from 15 s to 25 s (both of those: bands at 3 k-points) on 16 vCPUs (Intel Xeon), summing to 81 s.", "HSE06+SOC single point with band energies, 5 runs (6 atoms, 100 k-points): from 2.4 min (bands at 1 k-point) to 4.4 min (bands at 19 k-points) on 16 vCPUs (Intel Xeon), summing to 16 min.", "Together these used 4.5 vCPU-hours."]}}